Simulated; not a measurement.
{"formula": "La2Ni3AuSi4", "space_group": "P-4m2", "property": "plasma frequency and Fermi velocity", "method": {"name": "r²SCAN", "program": "The DFT code and BoltzTraP2 26.3.1", "known_error": "In our tests on 28 metals, its plasma frequencies missed the measured ones by 13% in the median and were mostly too high, most of all in the magnets Fe and FeSn, at 1.7 and 2.6 times the measured."}, "notes": ["BoltzTraP2 interpolated the bands from 126 irreducible k-points. The sums over the Fermi surface are at 300 K, without spin–orbit coupling. The plasma frequency is Drude's, unscreened. All electrons are taken to have one mean free path λ, which isn't calculated. Correlations that make electrons heavier are left out."], "values": {"plasma_frequency_eV": 4.39, "rms_fermi_velocity_1e5_m_per_s": 5.31, "resistivity_times_mean_free_path_1e-16_ohm_m2": 13.8, "lowest_plasma_frequency_eV": 3.12, "highest_plasma_frequency_eV": 4.9, "resistivity_times_mean_free_path_along_best_axis_1e-16_ohm_m2": 11.2, "resistivity_times_mean_free_path_along_worst_axis_1e-16_ohm_m2": 26.2}, "structure": {"cell": {"a": 4.141, "c": 9.829}, "sites": [["La", "2g", 0, 0.5, 0.2592], ["Ni", "1a", 0, 0, 0], ["Ni", "2g", 0, 0.5, 0.615], ["Au", "1b", 0.5, 0.5, 0], ["Si", "1c", 0.5, 0.5, 0.5], ["Si", "1d", 0, 0, 0.5], ["Si", "2g", 0, 0.5, 0.8584]], "relaxed_in": "r²SCAN", "starting_structure": "a guess, made by putting other elements into a known structure and scaling its cell"}, "ground_state": {"method": "r²SCAN", "program": "dft", "energy_above_hull_meV_per_atom": 24, "magnetic_order": "none"}, "notes_on_the_results": {"notes": ["The plasma frequency is 4.90 eV in the ab plane and 3.12 along c, with a root mean square of 4.39. On their own k-mesh, these sums have 0.44 states per eV and atom at the Fermi level.", "The resistivity times λ is 11.2 × 10⁻¹⁶ Ω m² in the ab plane and 26.2 along c, with a harmonic mean of 13.8."]}, "run_times": {"this_property": ["r²SCAN single point with band energies (10 atoms, 256 k-points, bands at 56 k-points): 24 s on 4 vCPUs (AMD EPYC).", "r²SCAN single point with band energies, 2 runs (10 atoms, 256 k-points): 15 s (bands at 126 k-points) and 27 s (bands at 320 k-points) on 16 vCPUs (AMD EPYC).", "BoltzTraP2, band interpolation and Boltzmann transport, 2 runs (10 atoms, 6 bands): 5 s (56 irreducible k-points) and 6 s (126 irreducible k-points) on 4 vCPUs (AMD EPYC).", "Together these used 14 vCPU-minutes."]}}